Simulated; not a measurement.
{"property": "nucleation of a metal on a surface: a small cluster, flat against heaped", "metal": "Ni", "atoms": 3, "substrate": "bare monoclinic HfO₂(-111)", "series": ["Ni clusters on bare monoclinic HfO₂(-111), by the number of atoms", "Clusters of 3 atoms on bare monoclinic HfO₂(-111), by the metal", "Clusters of 3 Ni atoms, by the substrate"], "slab": "The slab was cut from the bulk crystal, with 3 trilayers, of which the lowest is held. Its back is bare and relaxed. Its cell has 108 atoms.", "method": "Plane-wave PAW DFT, with a dipole correction, a 2×2 k-mesh and 0.03 eV of Gaussian smearing, from which the energies are extrapolated to none. r²SCAN+rVV10 (cutoff 570 eV) chose the structures. PBEsol (510 eV) and rev-vdW-DF2 (510 eV) relaxed those again wherever they give a value, with no wider search. All are on r²SCAN+rVV10's lattice. In the DFT code each final energy had a search for lower electronic states with collinear spins, which doesn't try every magnetic order. There is no spin–orbit, zero-point or thermal term, and no vibrations were calculated. The free atom is in each method's lowest state, which needn't be the real atom's.", "search": "The learned potentials PET-MAD-S v1.6.0 and PET-OMat-S v1.0.0 (with D3) and a third one relaxed 390 random, grown and altered starts, and any that split or came within 4.3 Å of its periodic image was dropped. r²SCAN+rVV10 at 450 eV on a 1×1 k-mesh shifted off Γ began to relax 20 of their low structures, and went on with 9, of which 4 had the full settings. A potential also chose some of the relaxations' steps, but every structure here ends on DFT's own forces (at most 0.06 eV/Å, or 0.08 in the other relaxed methods).", "definitions": "A cluster is heaped if an atom sits on top of others, or stands over 1.2 Å above one and clearly further from the slab, so an upright one counts. Any other is called flat, and can be tilted, puckered or even three-dimensional. Either may be a saddle. One under which a bond of the slab has parted counts apart, as reacted. Reactions, alloying and defects weren't searched for. But for their difference, the energies are of the lower of flat and heaped, and a positive binding is a gain.", "known_errors": "This method missed our own marks against measurements. In r²SCAN+rVV10, dimers' binding on metals had a median error of 47% (0.09 eV; always guessing the measured median gives 34%), too strong in 6 of 14, with the right sign in 10 of 11 changes over 0.1 eV. Lone atoms' binding, nearly all on metals, had a median error of 26% (0.53 eV; always guessing the measured median gives 15%), too strong in 21 of 26, with the right sign in 48 of 62 changes over 0.1 eV. Whether the flat cluster of six is the lower gave the observed wetting in 50 of 59 pairs, and wrongly said 'wets' in 9 and 'does not wet' in 0, while guessing that metals alone are wetted gets 50. No nitride, silica or passivated face was among these. A search of twice the effort from another seed, on 25 random pairs of this sort, ended over 0.1 eV lower for 8 of 129 structures and as much higher for 1 (by at most 1.2 eV, or 11% of that one's binding against free atoms). It found 6 forms that the first hadn't, and missed 3. With a denser mesh (and a metal one layer thicker) or a wider sheet, the binding per atom of 12 clusters of four against free atoms moved by at most 0.09 eV (2%). Heaped less flat moved by at most 0.11 eV (10% of its mean size), but for one case whose new search missed the lowest heap, by 2.0 eV.", "doubts": ["Some of these results are doubtful; see the notes after them."], "energies_eV": {"heaped less flat, for the whole cluster (positive if flat is lower)": {"r²SCAN+rVV10": 0.39, "rev-vdW-DF2": 0.12}, "binding per atom, against lone adatoms": {"r²SCAN+rVV10": 0.89, "PBEsol": 1.12, "rev-vdW-DF2": 1.08}, "binding of the last atom, against a lone adatom": {"r²SCAN+rVV10": 1.2, "PBEsol": 1.61, "rev-vdW-DF2": 1.51}, "energy per atom over the bulk metal": {"r²SCAN+rVV10": 1.78, "PBEsol": 1.94, "rev-vdW-DF2": 1.81}, "binding per atom, against free atoms": {"r²SCAN+rVV10": 3.06, "PBEsol": 3.52, "rev-vdW-DF2": 3.07}}, "agreement_on_the_sign": {"heaped less flat, for the whole cluster (positive if flat is lower)": "all 2 methods agree", "binding per atom, against lone adatoms": "all 3 methods agree"}, "changes_of_form": ["In PBEsol the heaped cluster became flat.", "Of the heaped structures that r²SCAN+rVV10 followed, 3 became flat. So the one that is given may be barely stable, or a saddle."], "structures_in_r²SCAN+rVV10": {"surface_cell_ang": [[11.87, 0.0], [-4.94, 11.03]], "flat": {"shape": "planar", "raised_atoms": 0, "distances_between_neighbours_ang": [2.35, 2.39, 2.66], "each_atom's_nearest_in_the_slab_ang": ["O 2.02, O 2.21", "O 2.00, O 2.09", "O 1.95"], "heights_over_the_clean_slab's_highest_atom_but_H_ang": [0.52, 0.6, 0.81], "largest_move_of_a_slab_atom_but_H_ang": 0.35, "bader_charge_e": 0.3, "atoms'_Hirshfeld_moments_muB": [1.0, 0.9, 0.2], "moment_of_the_cell_muB": 2.0, "highest_filled_and_lowest_empty_level_on_the_mesh_from_the_vacuum_eV": [-4.27, -3.19], "binding_within_the_cluster_lifted_off_and_frozen_eV": 4.06, "binding_of_that_frozen_cluster_to_the_slab_eV": 5.13, "distance_to_its_periodic_image_ang": 9.8, "atoms_from_its_middle_ang": ["Ni -0.45 1.42 -0.13", "Ni -0.83 -1.21 -0.04", "Ni 1.28 -0.21 0.17"], "nearest_slab_atoms_ang": ["O 2.54 -0.88 -1.15", "O -1.53 -0.98 -1.90", "O -0.73 1.42 -2.13", "O -1.13 -3.21 -0.59", "O -0.59 3.57 -0.62", "Hf 0.49 -0.38 -2.08", "Hf 0.63 3.02 -2.15", "Hf -2.81 -2.62 -1.59", "Hf -2.72 0.81 -1.81", "Hf 3.55 1.09 -1.50", "O -3.88 -0.77 -1.10", "O 1.74 1.17 -2.80", "O 0.94 -2.38 -2.58", "O -3.28 2.89 -1.19"]}, "heaped": {"shape": "planar", "raised_atoms": 1, "distances_between_neighbours_ang": [2.2, 2.22, 2.35], "each_atom's_nearest_in_the_slab_ang": ["O 2.00, O 2.03", "Hf 3.41", "O 1.94"], "heights_over_the_clean_slab's_highest_atom_but_H_ang": [0.47, 1.93, 0.67], "largest_move_of_a_slab_atom_but_H_ang": 0.42, "bader_charge_e": 0.2, "atoms'_Hirshfeld_moments_muB": [0.8, 0.9, 0.4], "moment_of_the_cell_muB": 2.0, "highest_filled_and_lowest_empty_level_on_the_mesh_from_the_vacuum_eV": [-4.38, -3.29], "binding_within_the_cluster_lifted_off_and_frozen_eV": 4.51, "binding_of_that_frozen_cluster_to_the_slab_eV": 4.29, "distance_to_its_periodic_image_ang": 10.2, "atoms_from_its_middle_ang": ["Ni -0.27 1.17 -0.55", "Ni 0.86 -0.03 0.91", "Ni -0.60 -1.14 -0.35"], "nearest_slab_atoms_ang": ["O -1.18 -1.50 -2.17", "O -0.26 3.12 -1.02", "O -0.42 0.93 -2.57", "Hf 0.85 -0.90 -2.39", "Hf 0.95 2.52 -2.57", "Hf -2.39 0.29 -2.20", "O -0.86 -3.89 -1.00", "O -2.94 2.36 -1.58", "O -3.56 -1.29 -1.47", "Hf -2.46 -3.16 -1.95"]}}, "lone_adatom": {"binding_against_the_free_atom_eV": {"r²SCAN+rVV10": 2.17, "PBEsol": 2.4, "rev-vdW-DF2": 1.99}, "in_r²SCAN+rVV10": {"each_atom's_nearest_in_the_slab_ang": ["O 1.93, O 2.07"], "heights_over_the_clean_slab's_highest_atom_but_H_ang": [0.66], "largest_move_of_a_slab_atom_but_H_ang": 0.18, "bader_charge_e": 0.13, "atoms'_Hirshfeld_moments_muB": [1.6], "moment_of_the_cell_muB": 2.0, "highest_filled_and_lowest_empty_level_on_the_mesh_from_the_vacuum_eV": [-4.44, -2.92]}}, "free_atom's_unpaired_electrons": {"r²SCAN+rVV10": 2.0, "PBEsol": 2.0, "rev-vdW-DF2": 2.0, "HSE06+D3(BJ)": 2.0}, "bulk_metal_cohesive_energy_eV": {"r²SCAN+rVV10": 4.85, "PBEsol": 5.46, "rev-vdW-DF2": 4.88}, "clean_slab_in_r²SCAN+rVV10": {"band_edges_from_the_vacuum_on_a_2x2_mesh_through_Gamma_eV": [-6.84, -2.35]}, "other_runs": "Those of the lone adatom, the clean slab and the other references are in this pair's record of two atoms, and each smaller cluster's in its own.", "notes_on_the_results": {"doubts": ["With 1 Ni a reacted structure lies lower in r²SCAN+rVV10, so the intact ones that the energies use are only metastable.", "The program questioned the state or energy of the flat cluster of 2 in HSE06+D3(BJ) (dispersion_reference_change) and the free atom in rev-vdW-DF2 (unconfirmed_state)."]}, "run_times": ["relaxations with a learned potential, and not DFT, 4 runs (111 atoms): 1 to 17 s each on one shared H100.", "search for a cluster's structures on the learned potential PET-MAD-S v1.6.0 (111 atoms): 512 s on 8 vCPUs (AMD EPYC).", "search for a cluster's structures on the learned potential PET-OMat-S v1.0.0 (111 atoms): 506 s on 8 vCPUs (Intel Xeon).", "r²SCAN+rVV10 points of a first look at a cluster, in the DFT code, 10 runs (111 atoms): 168 to 476 s each on 8 vCPUs (AMD EPYC).", "r²SCAN+rVV10 points of a first look at a cluster (first steps chosen on PET-MAD-S v1.6.0, corrected to them), in the DFT code, 4 runs (111 atoms): 294 to 635 s each on 8 vCPUs (AMD EPYC, Intel Xeon).", "r²SCAN+rVV10 points of a first look at a cluster (first steps chosen on PET-OMat-S v1.0.0, corrected to them), in the DFT code, 6 runs (111 atoms): 255 to 571 s each on 8 vCPUs (AMD EPYC, Intel Xeon).", "r²SCAN+rVV10 points that relax a cluster, in the DFT code, 5 runs (111 atoms): 169 to 653 s each on 8 vCPUs (AMD EPYC, Intel Xeon).", "r²SCAN+rVV10 points that relax a cluster (first steps chosen on PET-OMat-S v1.0.0, corrected to them), in the DFT code, 2 runs (111 atoms): 327 to 1,137 s each on 8 vCPUs (AMD EPYC, Intel Xeon).", "r²SCAN+rVV10 points that relax a cluster (first steps chosen on PET-MAD-S v1.6.0, corrected to them), in the DFT code, 2 runs (111 atoms): 847 to 1,352 s each on 8 vCPUs (AMD EPYC).", "r²SCAN+rVV10 points that relax a cluster, with the search for lower states (first steps chosen on PET-OMat-S v1.0.0, corrected to them), in the DFT code (111 atoms): 1,074 s on 16 vCPUs (AMD EPYC).", "r²SCAN+rVV10 points that relax a cluster, with the search for lower states, in the DFT code, 3 runs (111 atoms): 1,948 to 3,579 s each on 16 vCPUs (AMD EPYC, Intel Xeon).", "PBEsol points that relax a cluster, with the search for lower states (first steps chosen on PET-OMat-S v1.0.0, corrected to them), in the DFT code (111 atoms): 2,121 s on 16 vCPUs (Intel Xeon).", "rev-vdW-DF2 points that relax a cluster, with the search for lower states (first steps chosen on PET-OMat-S v1.0.0, corrected to them), in the DFT code (111 atoms): 3,051 s on 16 vCPUs (Intel Xeon).", "r²SCAN+rVV10 single points of a cluster lifted off its slab, with the search for lower states, in the DFT code, 2 runs (3 atoms): 733 to 980 s each on 8 vCPUs (Intel Xeon).", "PBEsol points that relax a cluster, with the search for lower states, in the DFT code (111 atoms): 1,340 s on 16 vCPUs (AMD EPYC).", "rev-vdW-DF2 points that relax a cluster, with the search for lower states, in the DFT code (111 atoms): 2,771 s on 16 vCPUs (Intel Xeon)."]}